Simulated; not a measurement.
{"formula": "K3LuB24", "space_group": "Amm2", "property": "plasma frequency and Fermi velocity", "method": {"name": "r²SCAN", "program": "The DFT code and BoltzTraP2 26.3.1", "known_error": "In our tests on 28 metals, its plasma frequencies missed the measured ones by 13% in the median and were mostly too high, most of all in the magnets Fe and FeSn, at 1.7 and 2.6 times the measured."}, "notes": ["BoltzTraP2 interpolated the bands from 338 irreducible k-points. The sums over the Fermi surface are at 300 K, without spin–orbit coupling. The plasma frequency is Drude's, unscreened. All electrons are taken to have one mean free path λ, which isn't calculated. Correlations that make electrons heavier are left out."], "values": {"plasma_frequency_eV": 2.91, "rms_fermi_velocity_1e5_m_per_s": 6.11, "resistivity_times_mean_free_path_1e-16_ohm_m2": 37.1, "lowest_plasma_frequency_eV": 1.33, "highest_plasma_frequency_eV": 3.45, "resistivity_times_mean_free_path_along_best_axis_1e-16_ohm_m2": 27.1, "resistivity_times_mean_free_path_along_worst_axis_1e-16_ohm_m2": 135}, "structure": {"cell": {"a": 16.719, "b": 5.88, "c": 5.946}, "sites": [["K", "2a", 0, 0, 0], ["K", "4c", 0.2498, 0, 0.0005], ["Lu", "2b", 0.5, 0, 0.9226], ["B", "4c", 0.05, 0, 0.5], ["B", "4c", 0.2011, 0, 0.5], ["B", "4c", 0.3029, 0, 0.5002], ["B", "4c", 0.4512, 0, 0.4969], ["B", "8f", 0.126, 0.1509, 0.3499], ["B", "8f", 0.126, 0.1509, 0.6501], ["B", "8f", 0.379, 0.1498, 0.3513], ["B", "8f", 0.3784, 0.1501, 0.6473]], "relaxed_in": "r²SCAN", "starting_structure": "a guess, made by putting other elements into another crystal's structure, and relaxing or resizing it with learned potentials"}, "ground_state": {"method": "r²SCAN", "program": "dft", "energy_above_hull_meV_per_atom": 0, "magnetic_order": "none"}, "notes_on_the_results": {"notes": ["The plasma frequency is 3.45 eV along c, 3.42 along b and 1.33 along a, with a root mean square of 2.91. On their own k-mesh, these sums have 0.090 states per eV and atom at the Fermi level.", "The resistivity times λ is 27.1 × 10⁻¹⁶ Ω m² along c, 27.4 along b and 135 along a, with a harmonic mean of 37.1."]}, "run_times": {"this_property": ["r²SCAN single point with band energies, 5 runs (28 atoms, 196 k-points): from 29 s (bands at 62 k-points) to 67 s (bands at 320 k-points) on 16 vCPUs, summing to 3.5 min.", "BoltzTraP2, band interpolation and Boltzmann transport, 3 runs (28 atoms, 8 bands): from 3 s (62 irreducible k-points) to 5 s (338 irreducible k-points) on 4 vCPUs (AMD EPYC), summing to 11 s.", "Together these used 57 vCPU-minutes."]}}